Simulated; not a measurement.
{"series": "The size of an interstitial Ta in crystals with a gap, at the charge +3", "what_changes": "the host", "about": "These values are gathered from the members' own records, and the series may have further members that aren't given here. A pair of members is compared in the methods that have both. The methods disagree on it if two put it in opposite orders, each by more than any stated margin, and it's otherwise too close to tell if one is within that margin. Signs are counted likewise. A percentage is null where the mean size is within the margin. Agreement between methods doesn't show that they're right.", "quantities": [{"quantity": "the relaxation volume with the Fermi level tied to the conduction band's edge, in Å³", "methods_and_checks": ["Plane-wave PAW DFT, from supercells' stresses, with each method on its own lattice. Against measurements, and as a share of their mean size, HSE06 missed the volumes of 12 dopants in Si, Ge, GaAs and diamond by 20% on average, the pressure shifts of 16 levels in Si, Ge, GaAs and InP by 19%, and the traceless dipoles of 6 defects in Si and diamond by 26%, with every clear sign right. Most of those levels' shifts are largely the band's own. No other host was checked, and so no oxide or nitride."], "members": [{"member": "4H-SiC", "HSE06": 19.1, "DD-r²SCAN": 19.6, "r²SCAN": 19.8}, {"member": "wurtzite GaN", "note": "The search met a lower arrangement of the same atoms, as another defect or with the host rebuilt, so this one is only metastable. At the charge +3 the added Ta has taken a site of Ga, and the atom between the sites is the Ga that it ousted."}, {"member": "α-Al2O3", "HSE06": 50.6, "DD-r²SCAN": 49.3, "r²SCAN": 50.3}]}]}